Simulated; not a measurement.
{"series": "Adsorption of O on GaN(10-10)", "what_changes": "how the surface is ended", "about": "These values are gathered from the members' own records, and the series may have further members that aren't given here. A pair of members is compared in the methods that have both. The methods disagree on it if two put it in opposite orders, each by more than any stated margin, and it's otherwise too close to tell if one is within that margin. Signs are counted likewise. A percentage is null where the mean size is within the margin. Agreement between methods doesn't show that they're right.", "quantities": [{"quantity": "adsorption energy, in eV", "methods_and_checks": ["Plane-wave PAW DFT, with one adsorbate in a periodic slab's cell. A learned potential proposed the poses, r²SCAN+rVV10 relaxed the best, and the other functionals took its lowest structure, which they relaxed again on metals and left as it was elsewhere, so another form may be lower in them. Each value is for the lowest structure found in which the adsorbate stays whole, counted from the clean slab and the free adsorbate, and is negative for binding. A member that reacted in every start, or in effect in its lowest structure, is missing. Reactions weren't searched for and no barrier was calculated, so a member with no remark on a lower product may be only metastable too. Members can also differ in their cell, as each one's coverage shows, and unlike surfaces in their slab's thickness and in how fully they're ended."], "members": [{"member": "bare GaN(10-10)", "note": "1.0 per nm²; O bonded to the surface's Ga at 1.83 Å; its class is unchecked against measurements", "r²SCAN+rVV10": -3.28, "rev-vdW-DF2": -3.54, "RPBE-D3": -3.18, "HSE06-D3": -3.14, "ωB97M-V": -3.19}, {"member": "GaN(10-10), with one F on each top Ga and one H on each top N", "note": "1.0 per nm²; O bonded to the surface's Ga at 1.80 Å, with 1 Ga–N bond of the slab opened, reaching below the outermost atoms; its class is unchecked against measurements", "r²SCAN+rVV10": -2.2, "rev-vdW-DF2": -2.48, "RPBE-D3": -2.01, "HSE06-D3": -2.04, "ωB97M-V": -2.04}, {"member": "GaN(10-10), with one NH₂ on each top Ga and one H on each top N", "note": "1.0 per nm²; O bonded to the surface's N at 1.41 Å, hydrogen-bonded; the search also met a lower product of a reaction, at -3.29 eV in r²SCAN+rVV10; its class is unchecked against measurements", "r²SCAN+rVV10": -2.81, "rev-vdW-DF2": -3.2, "RPBE-D3": -2.88, "HSE06-D3": -2.74, "ωB97M-V": -2.65}, {"member": "GaN(10-10), with one OH on each top Ga and one H on each top N", "note": "1.0 per nm²; O bonded to the surface's Ga at 1.82 Å, with 1 Ga–N bond of the slab opened, reaching below the outermost atoms; its class is unchecked against measurements", "r²SCAN+rVV10": -2.25, "rev-vdW-DF2": -2.55, "RPBE-D3": -2.08, "HSE06-D3": -2.09, "ωB97M-V": -2.08}], "agreement": {"margin": 0.05, "all methods": {"on_each_member's_sign": {"agree": 4, "disagree": 0}, "on_each_pair's_order": {"agree": 5, "disagree": 0, "too_close_to_tell": 1}}, "rev-vdW-DF2 against r²SCAN+rVV10": {"on_each_member's_sign": {"agree": 4, "disagree": 0}, "on_each_pair's_order": {"agree": 5, "disagree": 0, "too_close_to_tell": 1}, "mean_difference": -0.307, "mean_absolute_difference_as_percent_of_the_mean_size": 11.7, "mean_absolute_difference_in_changes_between_members_as_percent_of_their_mean_size": 10.8}, "RPBE-D3 against r²SCAN+rVV10": {"on_each_member's_sign": {"agree": 4, "disagree": 0}, "on_each_pair's_order": {"agree": 5, "disagree": 0, "too_close_to_tell": 1}, "mean_difference": 0.0975, "mean_absolute_difference_as_percent_of_the_mean_size": 5.0, "mean_absolute_difference_in_changes_between_members_as_percent_of_their_mean_size": 22.4}, "HSE06-D3 against r²SCAN+rVV10": {"on_each_member's_sign": {"agree": 4, "disagree": 0}, "on_each_pair's_order": {"agree": 5, "disagree": 0, "too_close_to_tell": 1}, "mean_difference": 0.132, "mean_absolute_difference_as_percent_of_the_mean_size": 5.0, "mean_absolute_difference_in_changes_between_members_as_percent_of_their_mean_size": 7.6}, "ωB97M-V against r²SCAN+rVV10": {"on_each_member's_sign": {"agree": 4, "disagree": 0}, "on_each_pair's_order": {"agree": 5, "disagree": 0, "too_close_to_tell": 1}, "mean_difference": 0.145, "mean_absolute_difference_as_percent_of_the_mean_size": 5.5, "mean_absolute_difference_in_changes_between_members_as_percent_of_their_mean_size": 6.3}}}]}